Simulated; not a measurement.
{"material": "F-43m InP(111)B on P-3m1 Ge₂Sb₂Te₅(0001)", "family": "junctions of semiconductors and insulators", "design": {"substrate": "Ge2Sb2Te5", "film": "InP", "fit": 1}, "method": "One abrupt interface between two stoichiometric slabs in vacuum, at 0 K, with the film strained to the substrate. Indices are on the axes of each space group's standard setting. Each crystal was relaxed beforehand in r²SCAN+rVV10 in VASP. The learned potential PET-MAD ranked its faces and endings, and with D3 chose the arrangement, and but for magnetic metals and some other magnets set the film's thinning and inner displacements and each slab's far face, which DFT holds as they are. r²SCAN+rVV10 in our DFT code (PAW, 480 eV, dipole correction) relaxed up to 6 Å on each side of the interface, and the same atoms of each slab alone, for up to three pairs of endings. The values are those of the pair with the highest work of separation less the cost of its two cuts, which is the potential's less what the bare slabs gain in DFT. Band edges are those of the unstrained bulk crystals in HSE06, plus any spin–orbit shift from r²SCAN in VASP, lined up by the atoms' potentials in each slab's middle, and followed to the interface along any field there.", "check_against_measurements": {"summary": "The valence offsets were compared with published measurements on 103 pairs, whatever face was measured, and the conduction offsets on 40, many of them derived from measured gaps. They were 0.91 and 0.93 eV off (root mean square). Half of the valence offsets were within 0.38 eV, but 19 missed by over 1 eV, and the worst by 3.9 eV. Sorted afterwards, those with a face that is said to be made neutral by a partly filled plane, or with a warning of a field, did no better than predicting no change, and those with a gap of over 6 eV were about 1.2 eV off. The work and the dipole are unchecked. About a fifth of the library was added after this comparison: most of its magnets, ordered alloys and semimetals, every crystal of over 24 atoms, and those with Pr, Nd or a noble gas.", "properties": {"valence offset": {"bar": "missed, with a mean error in a change of 0.92 eV, against a bar of 0.35 and 1.76 for predicting no change", "least_change_taken_as_resolved": "0.95 eV"}, "conduction offset": {"bar": "missed, with a mean error in a change of 0.70 eV, against a bar of 0.35 and 1.42 for predicting no change", "least_change_taken_as_resolved": "0.95 eV"}}}, "known_limit": "Our DFT code often warns that a k-mesh, which is shifted off Γ, lacks the crystal's symmetry. For 107 bulk crystals with that warning, the HSE06 gaps were within 0.1 eV of VASP's. Its effect on the slabs is untested.", "warnings": ["Spin–orbit coupling may close or invert Ge₂Sb₂Te₅'s gap, which these edges don't allow for, so they may be out by a few tenths of an eV.", "Ge₂Sb₂Te₅ is a small ordered cell, which stands for a crystal whose mixed atoms are usually disordered. Its gap and band edges may differ from a random one's by a few tenths of an eV.", "Nothing tests how far the two crystals would react in time, or whether this interface could be grown. Other faces, endings or oxygen contents can give very different values."], "caution": "Some of these results are doubtful; see the notes after them.", "substrate": {"formula": "Ge2Sb2Te5", "space_group": "P-3m1", "lattice_lengths_A": [4.243, 4.243, 17.33], "face": "(0001)", "cells_in_the_ending": 1, "outer_planes_before_relaxing": "Te, Sb at 1.7 Å", "on_the_relaxed_bare_face": "each element's outermost atom lies at a depth of 0.0 Å for Te, 1.7 Å for Sb and 5.4 Å for Ge", "hse06_gap_eV": 0.33, "r2scan_rvv10_gap_without_spin_orbit_coupling_eV": 0.37, "spin_orbit_coupling_included": true, "bare_ionisation_energy_eV": 4.68, "bare_electron_affinity_eV": 4.35}, "film": {"formula": "InP", "space_group": "F-43m", "lattice_lengths_A": [5.886, 5.886, 5.886], "face": "(111)B", "cells_in_the_ending": 4, "outer_planes_before_relaxing": "In, P₄ at 2.5 Å", "on_the_relaxed_bare_face": "each element's outermost atom lies at a depth of 0.0 Å for In and 1.0 Å for P", "note": "The lattice lengths are the unstrained crystal's, and the bare levels the strained film's.", "hse06_gap_eV": 1.38, "r2scan_rvv10_gap_without_spin_orbit_coupling_eV": 1.06, "spin_orbit_coupling_included": true, "bare_ionisation_energy_eV": 5.2, "bare_electron_affinity_eV": 3.81}, "fit": "4 cells of InP(111)B on 4 of Ge₂Sb₂Te₅(0001), with [1-10] along [11-20], in 62.4 Å² and 128 atoms; the film is strained by +1.9% and +1.9% in the plane and −1.1% along its normal", "values": {"valence_offset_eV": -0.13, "conduction_offset_eV": 0.92, "work_of_separation_J_per_m2": 0.41, "shortest_distance_across_A": 3.16, "interface_dipole_eV": 0.38, "alignment": "between types I and II, as the two valence edges are nearly level"}, "standard_errors": {}, "definitions": {"valence_offset_eV": "The film's valence edge less the substrate's.", "conduction_offset_eV": "The film's conduction edge less the substrate's.", "work_of_separation_J_per_m2": "The energy to part the interface into two relaxed slabs, with the film still strained.", "shortest_distance_across_A": "The shortest distance between an atom of the substrate and one of the film.", "interface_dipole_eV": "How far joining raises the film's levels against the substrate's, from where a common vacuum level puts them."}, "search": ["the learned potential PET-MAD, with D3's dispersion, relaxed 32 placings of 2 pairs of endings, and has a work of separation of 0.43 J/m² for this one", "Ge₂Sb₂Te₅ ends, before relaxing and in one cell of its face, in Te, Sb at 1.7 Å", "InP(111)B is made neutral by a partly filled outer plane, and ends, before relaxing and in 4 cells of its face, in In, P₄ at 2.5 Å"], "other_endings": ["in the same DFT with InP ending in P₃, In₄ at 0.8 Å, which ranks 0.20 J/m² behind: valence offset −1.04 eV, conduction offset +0.01 eV, dipole +0.64 eV and work of separation 0.34 J/m², with a bare ionisation energy of 6.36 eV for InP and P–Te nearest across (its joined cell's furthest atom, of In, moved 0.46 Å; less sure, for states deep in a bare slab's gap)"], "bonding": "shortest distance across 3.16 Å (In–Te, the film's atom first); contacts within 1.17 times their covalent radii and 0.7 Å of both atoms' shortest: In–Te 4.8 per nm² at 3.16–3.26 Å", "structure": {"cell_A": [[8.487, 0.0, 0.0], [-4.243, 7.35, 0.0], [0.0, 0.0, 69.12]], "symbols": "Te Sb Te Ge Te Ge Te Sb Te Te Sb Te Ge Te Ge Te Sb Te Te Sb Te Ge Te Ge Te Sb Te Te Sb Te Ge Te Ge Te Sb Te Te Sb Te Ge Te Ge Te Sb Te Te Sb Te Ge Te Ge Te Sb Te Te Sb Te Ge Te Ge Te Sb Te Te Sb Te Ge Te Ge Te Sb Te In In In P P P P In In In In P P P P In In In In P P P P In In In In P P P P In In In In P P P P In In In In P P P P In In In In P P P P In", "substrate_atoms": 72, "positions_from_the_learned_potential_A": [[2.12, 1.23, 6.92], [0.01, 0.0, 8.63], [0.0, 2.45, 10.65], [2.12, 1.22, 12.31], [0.0, 0.0, 14.03], [0.0, 2.45, 15.74], [2.12, 1.22, 17.4], [0.0, 0.0, 19.43], [0.0, 2.45, 21.14], [2.12, 1.22, 24.25], [0.0, 0.0, 25.95], [0.0, 2.45, 27.98], [2.12, 1.22, 29.64], [0.0, 0.0, 31.36], [0.0, 2.45, 33.07], [2.11, 1.22, 34.73], [4.23, 7.35, 36.62], [-0.0, 2.44, 38.45], [0.0, 4.9, 6.92], [-2.12, 3.68, 8.63], [-2.12, 6.13, 10.65], [0.0, 4.9, 12.31], [-2.12, 3.67, 14.03], [-2.12, 6.12, 15.74], [0.0, 4.9, 17.4], [-2.12, 3.67, 19.43], [-2.12, 6.12, 21.14], [0.0, 4.9, 24.25], [-2.12, 3.67, 25.95], [-2.12, 6.12, 27.98], [0.0, 4.9, 29.64], [-2.12, 3.67, 31.36], [-2.12, 6.12, 33.07], [-0.0, 4.9, 34.72], [6.36, 3.67, 36.78], [-2.14, 6.14, 38.45], [6.37, 1.23, 6.92], [4.25, 0.0, 8.63], [4.25, 2.45, 10.65], [6.36, 1.22, 12.31], [4.24, 0.0, 14.03], [4.24, 2.45, 15.74], [6.36, 1.22, 17.4], [4.24, 0.0, 19.43], [4.24, 2.45, 21.14], [6.36, 1.22, 24.25], [4.24, 0.0, 25.95], [4.24, 2.45, 27.98], [6.36, 1.22, 29.64], [4.24, 0.0, 31.36], [4.24, 2.45, 33.07], [6.38, 1.22, 34.73], [-0.01, 7.35, 36.78], [4.24, 2.45, 38.48], [4.25, 4.9, 6.92], [2.13, 3.68, 8.63], [2.12, 6.13, 10.65], [4.24, 4.9, 12.31], [2.12, 3.67, 14.03], [2.12, 6.12, 15.74], [4.24, 4.9, 17.4], [2.12, 3.67, 19.43], [2.12, 6.12, 21.14], [4.24, 4.9, 24.25], [2.12, 3.67, 25.95], [2.12, 6.12, 27.98], [4.24, 4.9, 29.64], [2.12, 3.67, 31.36], [2.12, 6.12, 33.07], [4.24, 4.92, 34.73], [2.12, 3.67, 36.78], [2.13, 6.14, 38.45], [1.95, 6.04, 62.19], [-1.98, 6.05, 62.2], [-0.02, 2.63, 62.2], [6.14, 3.56, 62.09], [2.32, 3.56, 62.09], [4.23, 0.26, 62.09], [8.47, 0.01, 62.04], [2.11, 3.68, 59.5], [6.33, 3.68, 59.5], [8.47, 0.01, 59.42], [4.22, 0.03, 59.5], [6.34, 1.24, 58.66], [2.11, 1.24, 58.66], [-0.02, 4.91, 58.67], [4.22, 4.9, 58.66], [2.09, 1.24, 56.11], [6.34, 1.24, 56.11], [4.22, 4.91, 56.11], [-0.03, 4.91, 56.11], [2.09, 6.14, 55.3], [-2.15, 6.14, 55.3], [-0.03, 2.46, 55.3], [4.22, 2.46, 55.3], [-2.15, 6.13, 52.75], [2.09, 6.13, 52.75], [4.22, 2.46, 52.75], [-0.03, 2.46, 52.75], [2.09, 3.69, 51.95], [6.34, 3.69, 51.95], [8.46, 0.01, 51.95], [4.22, 0.01, 51.95], [6.34, 3.69, 49.39], [2.09, 3.69, 49.39], [4.22, 0.01, 49.39], [8.46, 0.01, 49.39], [2.09, 1.24, 48.59], [6.34, 1.24, 48.59], [4.22, 4.91, 48.59], [-0.03, 4.91, 48.59], [6.34, 1.24, 46.03], [2.09, 1.24, 46.03], [-0.03, 4.91, 46.03], [4.22, 4.91, 46.03], [-2.15, 6.14, 45.3], [2.1, 6.14, 45.3], [4.22, 2.46, 45.07], [-0.03, 2.45, 45.31], [2.21, 6.21, 42.76], [-2.27, 6.21, 42.76], [-0.03, 2.33, 42.76], [4.21, 2.46, 42.37], [-2.01, 3.76, 41.87], [1.96, 3.76, 41.87], [-0.03, 7.21, 41.86], [8.46, 0.01, 41.69], [-0.02, 4.9, 40.41]], "relaxed_positions_A": [[2.12, 1.23, 6.92], [0.01, 0.0, 8.63], [0.0, 2.45, 10.65], [2.12, 1.22, 12.31], [0.0, 0.0, 14.03], [0.0, 2.45, 15.74], [2.12, 1.22, 17.4], [0.0, 0.0, 19.43], [0.0, 2.45, 21.14], [2.12, 1.22, 24.25], [0.0, 0.0, 25.95], [0.0, 2.45, 27.98], [2.12, 1.22, 29.64], [0.0, 0.0, 31.36], [0.0, 2.45, 33.07], [2.14, 1.21, 34.74], [4.21, 7.37, 36.62], [0.02, 2.4, 38.48], [0.0, 4.9, 6.92], [-2.12, 3.68, 8.63], [-2.12, 6.13, 10.65], [0.0, 4.9, 12.31], [-2.12, 3.67, 14.03], [-2.12, 6.12, 15.74], [0.0, 4.9, 17.4], [-2.12, 3.67, 19.43], [-2.12, 6.12, 21.14], [0.0, 4.9, 24.25], [-2.12, 3.67, 25.95], [-2.12, 6.12, 27.98], [0.0, 4.9, 29.64], [-2.12, 3.67, 31.36], [-2.12, 6.12, 33.07], [0.02, 4.89, 34.75], [6.36, 3.69, 36.81], [-2.13, 6.13, 38.48], [6.37, 1.23, 6.92], [4.25, 0.0, 8.63], [4.25, 2.45, 10.65], [6.36, 1.22, 12.31], [4.24, 0.0, 14.03], [4.24, 2.45, 15.74], [6.36, 1.22, 17.4], [4.24, 0.0, 19.43], [4.24, 2.45, 21.14], [6.36, 1.22, 24.25], [4.24, 0.0, 25.95], [4.24, 2.45, 27.98], [6.36, 1.22, 29.64], [4.24, 0.0, 31.36], [4.24, 2.45, 33.07], [6.38, 1.21, 34.74], [-0.01, 7.35, 36.81], [4.27, 2.43, 38.51], [4.25, 4.9, 6.92], [2.13, 3.68, 8.63], [2.12, 6.13, 10.65], [4.24, 4.9, 12.31], [2.12, 3.67, 14.03], [2.12, 6.12, 15.74], [4.24, 4.9, 17.4], [2.12, 3.67, 19.43], [2.12, 6.12, 21.14], [4.24, 4.9, 24.25], [2.12, 3.67, 25.95], [2.12, 6.12, 27.98], [4.24, 4.9, 29.64], [2.12, 3.67, 31.36], [2.12, 6.12, 33.07], [4.26, 4.89, 34.74], [2.1, 3.69, 36.81], [2.18, 6.13, 38.48], [1.95, 6.04, 62.21], [-1.98, 6.05, 62.21], [-0.02, 2.63, 62.21], [6.14, 3.56, 62.11], [2.32, 3.56, 62.11], [4.23, 0.26, 62.1], [8.47, 0.01, 62.05], [2.12, 3.68, 59.51], [6.33, 3.68, 59.51], [8.47, 0.01, 59.44], [4.23, 0.03, 59.51], [6.34, 1.24, 58.67], [2.11, 1.24, 58.67], [-0.02, 4.91, 58.68], [4.22, 4.9, 58.67], [2.1, 1.23, 56.13], [6.34, 1.23, 56.13], [4.22, 4.91, 56.13], [-0.03, 4.91, 56.13], [2.1, 6.13, 55.32], [-2.15, 6.13, 55.32], [-0.03, 2.46, 55.32], [4.22, 2.46, 55.32], [-2.15, 6.13, 52.77], [2.1, 6.13, 52.77], [4.22, 2.46, 52.77], [-0.03, 2.46, 52.77], [2.1, 3.68, 51.96], [6.34, 3.68, 51.96], [8.46, 0.01, 51.96], [4.22, 0.01, 51.96], [6.34, 3.68, 49.41], [2.1, 3.68, 49.41], [4.22, 0.01, 49.41], [8.46, 0.01, 49.41], [2.1, 1.23, 48.6], [6.34, 1.23, 48.6], [4.22, 4.91, 48.6], [-0.03, 4.91, 48.6], [6.34, 1.23, 46.05], [2.1, 1.23, 46.05], [-0.03, 4.91, 46.05], [4.22, 4.91, 46.05], [-2.15, 6.14, 45.31], [2.1, 6.14, 45.31], [4.22, 2.46, 45.07], [-0.03, 2.45, 45.31], [2.23, 6.22, 42.78], [-2.29, 6.22, 42.78], [-0.03, 2.3, 42.78], [4.2, 2.47, 42.38], [-2.02, 3.76, 41.89], [1.94, 3.77, 41.88], [-0.03, 7.21, 41.89], [8.46, 0.01, 41.65], [-0.05, 4.93, 40.53]], "largest_force_eV_per_A": 0.013}, "notes_on_the_results": {"warnings": ["InP's bare levels, and so the dipole, are those of its partly filled plane, and may be far from a real surface's. So may the line-up, where the crystals hardly bond.", "The joined cell has rearranged, moving an atom of In in InP by 2.7 Å, and another search could end elsewhere.", "Alone, the slab of InP has rearranged, moving an atom of In by 2.8 Å, much as in the joined cell. Its bare levels are that slab's, and the work is measured against it."]}, "run_times": ["structure search with the learned potential PET-MAD and D3 (128 atoms): 202 s on 16 vCPUs (AMD EPYC).", "r²SCAN+rVV10 potentials and edges of a bulk crystal in our DFT code, 2 runs (2 to 9 atoms): 9 to 13 s each on 16 vCPUs (AMD EPYC, Intel Xeon).", "HSE06 band edges of a bulk crystal in our DFT code, 2 runs (2 to 9 atoms): 17 to 19 s each on 16 vCPUs (AMD EPYC, Intel Xeon).", "r²SCAN+rVV10 relaxation of a slab in our DFT code, 5 runs (56 to 128 atoms): 38 to 253 s each on 16 vCPUs (AMD EPYC, Intel Xeon).", "r²SCAN+rVV10 single point of a slab in our DFT code, 5 runs (56 to 128 atoms): 44 to 369 s each on 16 vCPUs (AMD EPYC, Intel Xeon)."]}